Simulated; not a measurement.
{"formula": "Sr2Cu3O4I2", "space_group": "I4/mmm", "property": "effective masses", "method": {"name": "r²SCAN without spin–orbit coupling or phonons, as the bare bands' conductivity masses, averaged over each edge's carriers at 300 K", "program": "The DFT code and BoltzTraP2 26.3.1", "known_error": "Our tests don't cover masses that fail their checks, or that are from a gap under 0.1 eV."}, "notes": ["Carrier masses, by BoltzTraP2 on the DFT code's bands in r²SCAN without spin–orbit coupling, whose gap is 0.06 eV. They are averaged over the carriers in all of a band edge's valleys at 300 K, with one relaxation time, and over magnetic domains. Below, k is in the reciprocal axes of the conventional cell. The figures in these notes are only a guide, and aren't given as values.", "Values are capped at 50 mₑ. A heavier mass is only rough, and the interpolation's noise can make it far too light.", "The remaining notes are on the crystal's structure and ground state.", "r²SCAN can choose the wrong magnetic order, or give one to a crystal that really has none."], "caution": "Some of these results are doubtful; see the notes after them.", "structure": {"cell": {"a": 5.526, "c": 14.492}, "sites": [["Sr", "4e", 0, 0, 0.381], ["Cu", "2a", 0, 0, 0], ["Cu", "4c", 0, 0.5, 0], ["O", "8h", 0.2498, 0.2498, 0], ["I", "4d", 0, 0.5, 0.25]], "relaxed_in": "r²SCAN", "starting_structure": "a guess, made by putting other elements into a known structure and scaling its cell"}, "values": {"electron_mass_mₑ": null, "hole_mass_mₑ": null}, "ground_state": {"method": "r²SCAN", "program": "dft", "energy_above_hull_meV_per_atom": 18, "magnetic_order": "ferrimagnetic", "kind_of_order_is_decided_in_this_method": false}, "notes_on_the_results": {"notes": ["Electrons, whose edge lies at the zone-boundary point k = (0.5, 0.5, 0.5): 0.70 mₑ in the ab plane and 120 along c, with a harmonic mean of 1.04. Their density-of-states mass, that of one band with both spins which would hold as many carriers as all their valleys do, is 1.75 mₑ. At the edge's own wavevector, the next band of its spin lies 4.00 eV higher. Among the states within 0.1 eV of the edge, that vertical distance falls to about 0.94 eV. The other spin's edge lies about 0.03 eV higher.", "Holes, whose edge lies at the zone-boundary point k = (0, 0, 1): 0.98 mₑ in the ab plane and 16000 along c, with a harmonic mean of 1.47. Their density-of-states mass, that of one band with both spins which would hold as many carriers as all their valleys do, is 1.99 mₑ. At the edge's own wavevector, the next band of its spin lies 0.89 eV lower. Among the states within 0.1 eV of the edge, that vertical distance falls to about 0.84 eV. The other spin's edge lies about 0.58 eV lower.", "With a gap under 0.1 eV the masses are unsure, since a slight error in the levels could close it, or change a light mass greatly.", "The remaining notes are on the crystal's structure and ground state.", "The magnetic order is undecided, since the lowest states are too close to rank with confidence.", "Without a U, the gap in r²SCAN of a compound with moments on an open d shell can be several times too narrow."]}, "run_times": {"this_property": ["r²SCAN single point with band energies, 5 runs (11 atoms, 392 k-points, spin-polarised): from 16 s (bands at 50 k-points) to 43 s (bands at 320 k-points) on 16 vCPUs, summing to 2.5 min.", "BoltzTraP2, band interpolation and Boltzmann transport (11 atoms, 3 bands, 530 irreducible k-points): 4 s on 4 vCPUs (AMD EPYC).", "Together these used 40 vCPU-minutes."]}}